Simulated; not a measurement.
{"formula": "Fr2LiAcCl6", "space_group": "Fm-3m", "property": "effective masses", "method": {"name": "r²SCAN+rVV10 without spin–orbit coupling or phonons, as the bare bands' conductivity masses, averaged over each edge's carriers at 300 K", "program": "The DFT code and BoltzTraP2 26.3.1", "known_error": "In our tests against HSE06 with spin–orbit coupling, r²SCAN's mean masses were 8% off for the electrons of 12 semiconductors and 13% off for the holes of nine, which were mostly too light."}, "notes": ["The distance to the next band is the least at one k-point, among the states within 0.1 eV of the edge.", "Spin–orbit coupling splits a degenerate valence top, and in our tests on nine cubic crystals made the holes' density-of-states mass 1.8 times lighter.", "The remaining notes are on the crystal's structure and ground state.", "Nearly all the compounds of Fr from which the hull is built are copies of like elements' compounds, so a missing competing phase is likelier than usual.", "The gap of a halide in r²SCAN+rVV10 is typically 25 to 35% too narrow, by our tests."], "values": {"electron_mass_mₑ": 0.36, "electron_density_of_states_mass_mₑ": 0.36, "effective_density_of_conduction_states_at_300_K_per_cm3": 5.3e+18, "conduction_bottom_at": "Γ", "distance_to_the_next_conduction_band_eV": 0.2, "hole_mass_mₑ": 2.7, "hole_density_of_states_mass_mₑ": 11, "effective_density_of_valence_states_at_300_K_per_cm3": 8.7e+20, "valence_top_at": "Γ", "distance_to_the_next_valence_band_eV": 0.0}, "structure": {"cell": {"a": 10.822}, "sites": [["Fr", "8c", 0.25, 0.25, 0.25], ["Li", "4a", 0, 0, 0], ["Ac", "4b", 0.5, 0.5, 0.5], ["Cl", "24e", 0.2369, 0, 0]], "relaxed_in": "r²SCAN+rVV10", "starting_structure": "a guess, made by putting other elements into another crystal's structure, with its cell estimated from like compounds, by learned potentials and a fit to DFT's volumes"}, "ground_state": {"method": "r²SCAN+rVV10", "program": "dft", "energy_above_hull_meV_per_atom": 27, "magnetic_order": "none"}, "notes_on_the_results": {"notes": ["Three bands meet at the valence top, to within 5 meV."]}, "run_times": {"this_property": ["r²SCAN+rVV10 single point with band energies, 3 runs (10 atoms, 3×3×3 k-mesh): from 19 s (bands at 1 k-point) to 32 s (bands at 29 k-points) on 4 vCPUs (Intel Xeon), summing to 79 s.", "r²SCAN+rVV10 single point with band energies, 4 runs (10 atoms, 3×3×3 k-mesh): from 21 s (bands at 80 k-points) to 65 s (bands at 320 k-points) on 16 vCPUs (Intel Xeon), summing to 2.8 min.", "BoltzTraP2, band interpolation and Boltzmann transport (10 atoms, 12 bands, 240 irreducible k-points): 10 s on 4 vCPUs (AMD EPYC).", "Together these used 50 vCPU-minutes."]}}